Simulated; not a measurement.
{"formula": "MgSb2Se4", "space_group": "C2/m", "property": "infrared spectrum", "method": {"name": "r²SCAN+rVV10, from the harmonic vibrations at Γ and the Born charges, with the response to a field in r²SCAN", "program": "dft", "known_error": "In our tests of r²SCAN on 200 measured infrared and Raman lines of 41 crystals, half of the frequencies were within 1.6% and nine in ten within 7%, soft ones worst, but no intensity was compared with a measurement."}, "notes": ["By symmetry, the optical modes are 6Ag + 3Bg, seen in Raman spectra alone; and 3Au + 6Bu, seen in infrared spectra alone.", "Only a few kinds of bond are examined in naming a mode's motion, so it may also stretch others.", "The lines are at their harmonic, transverse frequencies. Stability away from Γ wasn't calculated. Intensities are areas, averaged over directions and for a mole of the formula as it's written. A relative one has the largest as 100, and is null where symmetry forbids the line. Brackets give the direction of the field that is absorbed. Only the main shares of the kinetic energy are given.", "The values leave out spin–orbit coupling.", "The remaining notes are on the crystal's structure and ground state.", "Without spin–orbit coupling, a narrow gap in r²SCAN+rVV10 of a compound of Sb, Te, Hg or Tl can be too wide as well as too narrow."], "structure": {"cell": {"a": 13.222, "b": 3.961, "c": 7.781, "beta": 103.13}, "sites": [["Mg", "2a", 0, 0, 0], ["Sb", "4i", 0.2646, 0, 0.7604], ["Se", "4i", 0.1194, 0, 0.3365], ["Se", "4i", 0.3784, 0, 0.0831]], "relaxed_in": "r²SCAN+rVV10", "starting_structure": "a guess, made by putting other elements into another crystal's structure, and relaxing or resizing it with learned potentials"}, "values": {"infrared_active_lines": 9, "strongest_line_cm-1": 132, "its_intensity_km_per_mol": 656, "total_intensity_km_per_mol": 2697, "highest_polar_longitudinal_frequency_cm-1": 279, "lines": [{"frequency_cm-1": 56, "symmetry": "Bg", "relative_intensity": null, "raman_active": true, "kinetic_energy": "Sb 78%, Se 22%"}, {"frequency_cm-1": 60, "symmetry": "Ag", "relative_intensity": null, "raman_active": true, "kinetic_energy": "Sb 64%, Se 36%"}, {"frequency_cm-1": 81, "symmetry": "Bu (⊥ b)", "relative_intensity": 22, "raman_active": false, "kinetic_energy": "Se 64%, Sb 26%"}, {"frequency_cm-1": 86, "symmetry": "Au (∥ b)", "relative_intensity": 50, "raman_active": false, "kinetic_energy": "Se 54%, Sb 40%"}, {"frequency_cm-1": 86, "symmetry": "Ag", "relative_intensity": null, "raman_active": true, "kinetic_energy": "Sb 56%, Se 44%"}, {"frequency_cm-1": 101, "symmetry": "Ag", "relative_intensity": null, "raman_active": true, "kinetic_energy": "Se 96%"}, {"frequency_cm-1": 109, "symmetry": "Bg", "relative_intensity": null, "raman_active": true, "kinetic_energy": "Se 96%"}, {"frequency_cm-1": 132, "symmetry": "Au (∥ b)", "relative_intensity": 100, "raman_active": false, "kinetic_energy": "Se 78%, Sb 18%", "motion": "stretches Sb–Se"}, {"frequency_cm-1": 136, "symmetry": "Bu (⊥ b)", "relative_intensity": 5, "raman_active": false, "kinetic_energy": "Se 83%, Sb 16%"}, {"frequency_cm-1": 142, "symmetry": "Bg", "relative_intensity": null, "raman_active": true, "kinetic_energy": "Se 83%, Sb 17%", "motion": "stretches Sb–Se"}, {"frequency_cm-1": 156, "symmetry": "Ag", "relative_intensity": null, "raman_active": true, "kinetic_energy": "Se 99%"}, {"frequency_cm-1": 183, "symmetry": "Bu (⊥ b)", "relative_intensity": 40, "raman_active": false, "kinetic_energy": "Se 59%, Sb 28%", "motion": "stretches Sb–Se"}, {"frequency_cm-1": 192, "symmetry": "Bu (⊥ b)", "relative_intensity": 64, "raman_active": false, "kinetic_energy": "Se 51%, Mg 27%, Sb 22%", "motion": "stretches Sb–Se and Mg–Se"}, {"frequency_cm-1": 194, "symmetry": "Ag", "relative_intensity": null, "raman_active": true, "kinetic_energy": "Se 71%, Sb 29%", "motion": "stretches Sb–Se"}, {"frequency_cm-1": 203, "symmetry": "Ag", "relative_intensity": null, "raman_active": true, "kinetic_energy": "Se 53%, Sb 47%", "motion": "stretches Sb–Se"}, {"frequency_cm-1": 221, "symmetry": "Au (∥ b)", "relative_intensity": 52, "raman_active": false, "kinetic_energy": "Mg 86%", "motion": "stretches Mg–Se"}, {"frequency_cm-1": 228, "symmetry": "Bu (⊥ b)", "relative_intensity": 43, "raman_active": false, "kinetic_energy": "Mg 78%, Se 17%", "motion": "stretches Mg–Se"}, {"frequency_cm-1": 248, "symmetry": "Bu (⊥ b)", "relative_intensity": 36, "raman_active": false, "kinetic_energy": "Mg 63%, Sb 21%, Se 16%", "motion": "stretches Mg–Se"}]}, "ground_state": {"method": "r²SCAN+rVV10", "program": "dft", "energy_above_hull_meV_per_atom": 9, "magnetic_order": "none"}, "notes_on_the_results": {"notes": ["The Born charges, as means over directions and each element's atoms, are 2.64 for Mg, 3.59 for Sb and −2.46 for Se. A line's dipole needn't follow from the mean Born charges, since their principal values run from 1.28 to 3.85 for Mg, from 1.60 to 5.27 for Sb and from −3.90 to −1.34 for Se."]}, "run_times": {"this_property": ["r²SCAN+rVV10 finite-difference Γ-point phonons with their ground state (7 atoms, 120 k-points): 46 s on 16 vCPUs (AMD EPYC).", "r²SCAN DFPT permittivity and Born charges with their ground state (7 atoms, 120 k-points, further k-points of its own for the field's response): 34 s on 16 vCPUs (AMD EPYC).", "Together these used 21 vCPU-minutes."]}}